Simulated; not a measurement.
{"property": "local vibrational modes of a defect", "host": "4H-SiC", "formula": "SiC", "defect": "Cl on a site of C paired with Si on a site of C", "symbol": "Cl_C–Si_C", "charge": "+3", "space_group_of_the_host": "P6_3mc", "series": ["Local modes of Si on a site of C paired with another defect, in 4H-SiC", "Local modes of Cl_C–Si_C in 4H-SiC, by charge", "Local modes of Cl_C–Si_C(+3) across hosts"], "method": "Every value is calculated by DFT, and not measured, in the plane-wave PAW program VASP 6.6.1, and is in the meta-GGA r²SCAN unless it's under another method's name. The cell has 96 sites, on the lattice of r²SCAN in our DFT code, with one mean-value k-point, a cutoff of 500 eV and the PAW files C_GW_new, Cl_GW and Si. Its charge has a uniform background, and its forces no correction for that. Each run began with a rough one in PBEsol, from neutral atoms, whose mismatch in charge can set off a BRMIX warning there. The form and spin that it starts from were the lowest at this charge in HSE06, in a search of many sites, shapes and spins in our DFT code, on an earlier build, in which this charge is stable for some Fermi levels. That leaves out states whose carrier spreads into the host's bands. Such a search misses a lower form in about 4% of cases. r²SCAN relaxed that start, and moved the light atom (Si#1) by ±0.02 Å along three axes. The other force constants began as the perfect supercell's in r²SCAN, with guessed springs for new bonds. Those that a local mode needs were then calculated, by further moves along it, until at least 95% of it lay along calculated moves. That analysis is by our own code. To compare methods, the screened hybrid HSE06 and the GGAs PBEsol and RPBE were each set to relax the defect in that cell, and to move it there along the highest of those modes, up to three (only the highest of a degenerate set), allowing for a small change in their shape. All keep that one lattice. Each method's own would change its values. There is no dispersion term, spin–orbit coupling, temperature or zero-point expansion of the lattice.", "lab_check": "For modes of heavier atoms, r²SCAN passed a check against 45 measured lines in semiconductors, with none in an oxide. It found no mode for one. Its harmonic values of the rest were 2.0% off on average and 9% at worst, and its changes between defects in one host were 8% off, with the right sign in 269 of the 270 that were over 3%. HSE06 was about 2% off, and PBEsol and RPBE 3 to 4% too low. Over both H and heavier atoms, 45 isotope shifts were 4.6% off. Most of the measured lines were read in abstracts, reviews and tables, and no mode in a gap of the host's bands was among them.", "known_error": "In 95 defects in oxides, nitrides and other crystals with wide gaps, a cell of about twice this size changed local modes by 0.5% on average and 2.6% at most, but for one that relaxed otherwise. A 2×2×2 k-mesh changed those of about 120 defects by 0.2% on average and 3% at most. Harder PAW files at 950 eV changed 115 defects' modes by 0.5% on average and 7% at most. Moving every atom changed three defects' by at most 0.2%. A mode near a band's edge can count as local in one cell and not in another, and one can be missed if it's weakly localised, above all in a gap, or if it lies mostly on a displaced neighbour. Under 1,000 cm⁻¹ HSE06's values, which come from its forces, are now and then rough. ", "definitions": "A local mode here lies outside the perfect crystal's phonon bands (over 1% above their top, or in a gap and 2.5% clear of them), and has at least 30% of its kinetic energy on the light atoms and their neighbours. The defect's other atoms may have modes of their own, which are given apart, and only where they were calculated and lie over 2% above the bands. The point group is that of the atoms within about 3 Å of the defect, to 0.05 Å. Modes that it makes degenerate are given as one, at their mean, since the cell's shape and its k-points can split them, and can lower the point group too. Wavenumbers are harmonic unless they're called anharmonic, and are for each element's commonest isotope. Whether a mode shows in infrared absorption or Raman scattering isn't calculated. A light atom's force constants and own wavenumbers are with every other atom held, along its three principal axes, and aren't lines of a spectrum. Its quartiles are those of the wavenumbers among which its kinetic energy along that axis is shared once all atoms move. Inside the host's bands these are rough, since they rest mostly on the perfect crystal's force constants, and are no sharp lines. A small v is a vacancy.", "structure_in_r²SCAN": {"shape": "One Si lies on a 4-fold site of C, with 4 Si at 2.12 to 2.16 Å. One Cl lies on a 4-fold site of C, with 4 Si at 2.24 to 2.36 Å. Those two atoms are 3.15 Å apart.", "point_group": "C1", "atoms_Å": {"Si#1": "0.000 0.000 0.000", "Si#2": "1.439 -1.254 0.916", "Si#3": "0.028 1.980 0.816", "Si#4": "0.017 -0.076 -2.141", "Si#5": "-1.709 -1.073 0.782", "Cl#6": "3.152 -0.062 0.019", "C#7": "4.659 -2.753 0.065", "C#8": "1.594 -2.826 0.062"}, "largest_force_left_eV/Å": 0.006}, "electrons_in_r²SCAN": {"net_spin_μB": 0, "least_gap_within_one_spin_at_the_k_point_eV": 2.25, "energies_of_other_net_spins_above_it_unrelaxed_eV": {"2 μB": 2.19}}, "top_of_the_host's_phonon_bands_in_r²SCAN": "956 cm⁻¹, from the force constants of a perfect cell of 160 sites. Those lack the long-range field of the longest longitudinal optical waves, which may lie higher, or in a gap. Without that field a gap among the optical bands can also close, and a mode in it then isn't listed.", "local_modes": [{"r²SCAN_wavenumber_cm⁻¹": 698, "degeneracy": 1, "lies": "in the gap between the host's phonon bands, from 627 to 740 cm⁻¹", "shares_of_its_kinetic_energy": {"Si#1": 0.36, "C#8": 0.13, "Si#2": 0.11, "Si#4": 0.09, "C#7": 0.07, "Si#5": 0.03}, "moves_for_a_longest_of_1": {"Si#1": "-0.17 0.66 -0.74", "Si#2": "0.40 -0.30 0.26", "Si#3": "0.01 -0.22 -0.04", "Si#4": "-0.01 -0.03 0.49", "Si#5": "-0.22 -0.17 0.14", "C#7": "-0.51 0.37 -0.23", "C#8": "-0.43 -0.73 0.33"}, "changes_of_bonds_with_those_moves": {"Si#1–Si#2": 1.38, "Si#1–Si#3": -0.54, "Si#1–Si#4": -1.2, "Si#1–Si#5": 0.76}, "direction_of_Si#1's_move": "43° from the c axis", "isotopes_in_r²SCAN": [{"change": "³⁰Si in place of ²⁸Si at Si#1", "wavenumber_cm⁻¹": 688, "shift_cm⁻¹": -9.6}], "by_method_cm⁻¹": {"r²SCAN": 698, "HSE06": 698, "PBEsol": 677, "RPBE": 685}, "methods'_range_as_%_of_their_mean": 3.0}, {"r²SCAN_wavenumber_cm⁻¹": 689, "degeneracy": 1, "lies": "in the gap between the host's phonon bands, from 627 to 740 cm⁻¹", "shares_of_its_kinetic_energy": {"Si#1": 0.45, "Si#3": 0.24, "Si#4": 0.12}, "moves_for_a_longest_of_1": {"Si#1": "0.03 -0.75 -0.66", "Si#2": "-0.09 0.09 -0.04", "Si#3": "0.01 0.67 0.29", "Si#4": "0.00 0.04 0.51", "Si#5": "0.05 0.05 -0.01", "C#8": "0.10 0.02 0.11"}, "changes_of_bonds_with_those_moves": {"Si#1–Si#2": -0.32, "Si#1–Si#3": 1.68, "Si#1–Si#4": -1.19, "Si#1–Si#5": -0.18}, "direction_of_Si#1's_move": "49° from the c axis", "isotopes_in_r²SCAN": [{"change": "³⁰Si in place of ²⁸Si at Si#1", "wavenumber_cm⁻¹": 679, "shift_cm⁻¹": -10.5}, {"change": "³⁰Si in place of ²⁸Si at Si#3", "wavenumber_cm⁻¹": 684, "shift_cm⁻¹": -5.6}], "by_method_cm⁻¹": {"r²SCAN": 689, "HSE06": 689, "PBEsol": 669, "RPBE": 677}, "methods'_range_as_%_of_their_mean": 2.9}], "light_atoms_in_r²SCAN": [{"atom": "Si#1", "neighbours_Å": {"Si#2": 2.117, "Si#3": 2.142, "Si#4": 2.142, "Si#5": 2.165}, "principal_axes": [{"axis": "-0.19 0.58 -0.80", "force_constant_eV/Å²": 32.0, "own_wavenumber_cm⁻¹": 557, "quartiles_cm⁻¹": [210, 700, 700]}, {"axis": "0.06 -0.80 -0.59", "force_constant_eV/Å²": 29.9, "own_wavenumber_cm⁻¹": 539, "quartiles_cm⁻¹": [230, 690, 690]}, {"axis": "0.98 0.16 -0.12", "force_constant_eV/Å²": 22.1, "own_wavenumber_cm⁻¹": 464, "quartiles_cm⁻¹": [220, 400, 640]}]}], "bonds_by_method_Å": {"mean from Si#1 to Si#2, Si#3, Si#4 and Si#5": {"r²SCAN": 2.141, "HSE06": 2.145, "PBEsol": 2.15, "RPBE": 2.147}}, "host_crystal": {"primitive_cell_Å": ["3.0779 0.0000 0.0000", "-1.5390 2.6655 0.0000", "0.0000 0.0000 10.0772"], "supercell_matrices": {"96 sites": [[4, 2, 0], [-2, 2, 0], [1, 2, 1]]}}, "run_times": ["r²SCAN relaxation, force constants and local modes, in VASP, in the small cell (96 atoms): 2,124 s on 16 vCPUs (AMD EPYC).", "HSE06 relaxation and displacements, in VASP, in the small cell (96 atoms): 856 s on 32 vCPUs (AMD EPYC).", "PBEsol relaxation and displacements, in VASP, in the small cell (96 atoms): 223 s on 16 vCPUs (AMD EPYC).", "RPBE relaxation and displacements, in VASP, in the small cell (96 atoms): 296 s on 16 vCPUs (AMD EPYC).", "r²SCAN single point at another spin, in VASP, in the small cell (96 atoms): 153 s on 16 vCPUs (Intel Xeon)."]}